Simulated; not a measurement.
{"formula": "Ba5Ga4Te4S7", "space_group": "Imm2", "property": "Bader charges", "method": {"name": "r²SCAN+rVV10, with Bader's analysis of the density", "program": "our DFT code", "known_error": "In our tests on over 100 crystals, our DFT code's and VASP's mean charges of an element differed by 0.01 e in the median, and by about 0.3 e at most, in perchlorates, where our DFT code's match a calculation with all the electrons."}, "notes": ["Sites are numbered by element in the order of the structure's list, and are given only where an element's atoms differ by 0.05 e or more.", "A Bader charge is not an oxidation state: in a salt it's usually smaller, and in an alloy it also counts how the atoms share the space.", "Our own script averages the atoms' charges, and gives any maximum of the density on a bond between two like atoms of a non-metal or metalloid to those atoms.", "The values leave out spin–orbit coupling.", "The remaining notes are on the crystal's structure and ground state.", "The gap in r²SCAN+rVV10 is typically 20 to 30% too narrow, by our tests."], "values": {"mean_charges_e": {"Ba": 1.48, "Ga": 1.02, "Te": -0.8, "S": -1.18}, "charges_of_unlike_sites_e": {"Ba1": 1.52, "Ba2": 1.48, "Ba3": 1.47, "Te1": -0.74, "Te2": -0.87, "S1": -1.09, "S2": -1.18, "S3": -1.18, "S4": -1.22}, "mean_basin_volumes_Å3": {"Ba": 27.0, "Ga": 14.9, "Te": 43.7, "S": 31.3}}, "structure": {"cell": {"a": 4.27, "b": 39.078, "c": 7.059}, "sites": [["Ba", "2a", 0, 0, 0], ["Ba", "4d", 0, 0.1123, 0.1561], ["Ba", "4d", 0, 0.1909, 0.6499], ["Ga", "4d", 0, 0.3083, 0.6451], ["Ga", "4d", 0, 0.4483, 0.012], ["Te", "4d", 0, 0.0841, 0.6527], ["Te", "4d", 0, 0.2329, 0.1396], ["S", "2b", 0, 0.5, 0.1639], ["S", "4d", 0, 0.3432, 0.8953], ["S", "4d", 0, 0.3448, 0.4012], ["S", "4d", 0, 0.4485, 0.6913]], "relaxed_in": "r²SCAN+rVV10", "starting_structure": "a guess, made by putting other elements into another crystal's structure, and relaxing or resizing it with learned potentials"}, "ground_state": {"method": "r²SCAN+rVV10", "program": "our DFT code", "energy_above_hull_meV_per_atom": 0, "magnetic_order": "none"}, "run_times": {"this_property": ["Our DFT code, r²SCAN+rVV10 single point with Bader charges (20 atoms, 96 k-points): 32 s on 16 vCPUs (AMD EPYC)."]}}